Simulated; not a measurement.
{"formula": "La3CuN", "space_group": "Pnma", "property": "Bader charges", "method": {"name": "r²SCAN, with Bader's analysis of the density", "program": "our DFT code", "known_error": "In our tests on over 100 crystals, our DFT code's and VASP's mean charges of an element differed by 0.01 e in the median, and by about 0.3 e at most, in perchlorates, where our DFT code's match a calculation with all the electrons."}, "notes": ["Sites are numbered by element in the order of the structure's list, and are given only where an element's atoms differ by 0.05 e or more.", "A Bader charge is not an oxidation state: in a salt it's usually smaller, and in an alloy it also counts how the atoms share the space.", "Our own script averages the atoms' charges, and gives any maximum of the density on a bond between two like atoms of a non-metal or metalloid to those atoms.", "Electrons between the atoms, as in an electride, count as an atom's unless the density has a maximum there."], "structure": {"cell": {"a": 7.176, "b": 10.072, "c": 6.857}, "sites": [["La", "4c", 0.0306, 0.25, 0.1095], ["La", "8d", 0.2098, 0.054, 0.7015], ["Cu", "4c", 0.4399, 0.25, 0.9692], ["N", "4a", 0, 0, 0]], "relaxed_in": "r²SCAN", "starting_structure": "a guess, made by putting other elements into another crystal's structure, and relaxing or resizing it with learned potentials"}, "values": {"mean_charges_e": {"La": 1.2, "Cu": -1.78, "N": -1.82}, "charges_of_unlike_sites_e": {"La1": 1.16, "La2": 1.22}, "mean_basin_volumes_Å3": {"La": 25.7, "Cu": 31.3, "N": 15.7}}, "ground_state": {"method": "r²SCAN", "program": "our DFT code", "energy_above_hull_meV_per_atom": 0, "magnetic_order": "none"}, "run_times": {"this_property": ["Our DFT code, r²SCAN single point with Bader charges (20 atoms, 200 k-points): 21 s on 16 vCPUs (AMD EPYC)."]}}